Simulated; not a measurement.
{"material": "F-43m ScPdSb(110) on Amm2 KNbO₃(010)", "family": "junctions of semiconductors and insulators", "design": {"substrate": "KNbO3", "film": "ScPdSb", "fit": 1}, "method": "One abrupt interface between two stoichiometric slabs in vacuum, at 0 K, with the film strained to the substrate. Indices are on the axes of each space group's standard setting. Each crystal was relaxed beforehand in r²SCAN+rVV10 in VASP. The learned potential PET-MAD ranked its faces and endings, and with D3 chose the arrangement, and but for magnetic metals and some other magnets set the film's thinning and inner displacements and each slab's far face, which DFT holds as they are. r²SCAN+rVV10 in our DFT code (PAW, 480 eV, dipole correction) relaxed up to 6 Å on each side of the interface, and the same atoms of each slab alone, for up to three pairs of endings. The values are those of the pair with the highest work of separation less the cost of its two cuts, which is the potential's less what the bare slabs gain in DFT. Band edges are those of the unstrained bulk crystals in HSE06, plus any spin–orbit shift from r²SCAN in VASP, lined up by the atoms' potentials in each slab's middle, and followed to the interface along any field there.", "check_against_measurements": {"summary": "The valence offsets were compared with published measurements on 103 pairs, whatever face was measured, and the conduction offsets on 40, many of them derived from measured gaps. They were 0.91 and 0.93 eV off (root mean square). Half of the valence offsets were within 0.38 eV, but 19 missed by over 1 eV, and the worst by 3.9 eV. Sorted afterwards, those with a face that is said to be made neutral by a partly filled plane, or with a warning of a field, did no better than predicting no change, and those with a gap of over 6 eV were about 1.2 eV off. The work and the dipole are unchecked. About a fifth of the library was added after this comparison: most of its magnets, ordered alloys and semimetals, every crystal of over 24 atoms, and those with Pr, Nd or a noble gas.", "properties": {"valence offset": {"bar": "missed, with a mean error in a change of 0.92 eV, against a bar of 0.35 and 1.76 for predicting no change", "least_change_taken_as_resolved": "0.95 eV"}, "conduction offset": {"bar": "missed, with a mean error in a change of 0.70 eV, against a bar of 0.35 and 1.42 for predicting no change", "least_change_taken_as_resolved": "0.95 eV"}}}, "known_limit": "Our DFT code often warns that a k-mesh, which is shifted off Γ, lacks the crystal's symmetry. For 107 bulk crystals with that warning, the HSE06 gaps were within 0.1 eV of VASP's. Its effect on the slabs is untested.", "warnings": ["Nothing tests how far the two crystals would react in time, or whether this interface could be grown. Other faces, endings or oxygen contents can give very different values."], "caution": "Some of these results are doubtful; see the notes after them.", "substrate": {"formula": "KNbO3", "space_group": "Amm2", "lattice_lengths_A": [3.965, 5.683, 5.701], "face": "(010)", "cells_in_the_ending": 1, "outer_planes_before_relaxing": "O, KNbO at 1.4 Å, O₂ at 2.8 Å (the cut goes through a plane of O₂, and leaves it partly filled, with O)", "on_the_relaxed_bare_face": "each element's outermost atom lies at a depth of 0.0 Å for O, 0.9 Å for K and 1.4 Å for Nb", "hse06_gap_eV": 3.29, "r2scan_rvv10_gap_without_spin_orbit_coupling_eV": 2.38, "spin_orbit_coupling_included": true, "bare_ionisation_energy_eV": 7.58, "bare_electron_affinity_eV": 4.29}, "film": {"formula": "ScPdSb", "space_group": "F-43m", "lattice_lengths_A": [6.328, 6.328, 6.328], "face": "(110)", "cells_in_the_ending": 1, "outer_planes_before_relaxing": "ScPdSb, ScPdSb at 2.2 Å", "on_the_relaxed_bare_face": "each element's outermost atom lies at a depth of 0.0 Å for Sb, 0.3 Å for Sc and 0.3 Å for Pd", "note": "The lattice lengths are the unstrained crystal's, and the bare levels the strained film's.", "hse06_gap_eV": 0.4, "r2scan_rvv10_gap_without_spin_orbit_coupling_eV": 0.33, "spin_orbit_coupling_included": true, "bare_ionisation_energy_eV": 4.06, "bare_electron_affinity_eV": 3.66}, "fit": "3 cells of ScPdSb(110) on 4 of KNbO₃(010), with [1-1-2] along [100], in 90.4 Å² and 230 atoms; the film is strained by +4.0% and +2.3% in the plane and −2.3% along its normal", "values": {"valence_offset_eV": 3.63, "conduction_offset_eV": 0.74, "work_of_separation_J_per_m2": 1.53, "shortest_distance_across_A": 1.96, "interface_dipole_eV": 0.11, "alignment": "a broken gap (type III), with the lower conduction edge in KNbO₃ and the higher valence edge in ScPdSb"}, "standard_errors": {"valence_offset_eV": 0.2, "conduction_offset_eV": 0.2, "interface_dipole_eV": 0.2}, "definitions": {"valence_offset_eV": "The film's valence edge less the substrate's.", "conduction_offset_eV": "The film's conduction edge less the substrate's.", "work_of_separation_J_per_m2": "The energy to part the interface into two relaxed slabs, with the film still strained.", "shortest_distance_across_A": "The shortest distance between an atom of the substrate and one of the film.", "interface_dipole_eV": "How far joining raises the film's levels against the substrate's, from where a common vacuum level puts them.", "standard_errors": "Rough allowances for tied endings, a field in a slab, charge in r²SCAN's bands or a semimetal's gap on the k-mesh. They aren't statistical, and leave out the method's own error."}, "search": ["the learned potential PET-MAD, with D3's dispersion, relaxed 32 placings, and has a work of separation of 1.56 J/m² for this one", "KNbO₃ ends, before relaxing and in one cell of its face, in O, KNbO at 1.4 Å, O₂ at 2.8 Å (the cut goes through a plane of O₂, and leaves it partly filled, with O)", "ScPdSb ends, before relaxing and in one cell of its face, in ScPdSb, ScPdSb at 2.2 Å"], "other_endings": [], "bonding": "shortest distance across 1.96 Å (Sc–O, the film's atom first); contacts within 1.17 times their covalent radii and 0.7 Å of both atoms' shortest: Sc–O 6.6 per nm² at 1.96–2.22 Å, Pd–O 1.1 per nm² at 2.30 Å, Pd–K 1.1 per nm² at 3.27 Å, Pd–Nb 1.1 per nm² at 3.28 Å, Sb–K 3.3 per nm² at 3.40–3.52 Å", "structure": {"cell_A": [[7.931, 0.0, 0.0], [0.0, 11.403, 0.0], [0.0, 0.0, 56.0]], "symbols": "O K Nb O O O K Nb O O O K Nb O O O K Nb O O O K Nb O O O K Nb O O O K Nb O O O K Nb O O O K Nb O O O K Nb O O O K Nb O O O K Nb O O O K Nb O O O K Nb O O O K Nb O O O K Nb O O O K Nb O O O K Nb O O O K Nb O O O K Nb O O O K Nb O O O K Nb O O O K Nb O O O K Nb O O O K Nb O O O K Nb O O O K Nb O O O K Nb O O Sc Pd Sb Sc Pd Sb Sc Pd Sb Sc Pd Sb Sc Pd Sb Sc Pd Sb Sc Pd Sb Sc Pd Sb Sc Pd Sb Sc Pd Sb Sc Pd Sb Sc Pd Sb Sc Pd Sb Sc Pd Sb Sc Pd Sb Sc Pd Sb Sc Pd Sb Sc Pd Sb Sc Pd Sb Sc Pd Sb Sc Pd Sb Sc Pd Sb Sc Pd Sb Sc Pd Sb Sc Pd Sb Sc Pd Sb Sc Pd Sb Sc Pd Sb Sc Pd Sb Sc Pd Sb", "substrate_atoms": 140, "positions_from_the_learned_potential_A": [[1.98, 1.57, 7.48], [0.0, 5.73, 8.45], [1.98, 2.7, 8.84], [7.93, 3.1, 8.74], [1.98, 1.57, 10.27], [1.98, 4.51, 10.07], [0.0, 2.86, 11.63], [2.0, 5.6, 11.59], [7.93, 0.09, 11.61], [1.98, 4.35, 13.0], [1.98, 1.5, 13.03], [0.0, 5.68, 14.43], [1.98, 2.76, 14.43], [0.0, 2.94, 14.43], [1.98, 1.5, 15.84], [1.98, 4.35, 15.87], [0.0, 2.83, 17.28], [1.98, 5.61, 17.28], [0.0, 0.09, 17.28], [1.98, 4.35, 18.68], [1.98, 1.5, 18.71], [0.0, 5.68, 20.12], [1.98, 2.76, 20.12], [0.0, 2.94, 20.12], [1.99, 1.46, 21.6], [1.98, 4.32, 21.58], [0.01, 2.85, 22.92], [1.98, 5.69, 22.84], [7.93, 0.03, 23.02], [2.01, 4.33, 24.39], [1.98, 1.43, 24.57], [7.92, 5.72, 25.78], [2.03, 3.02, 25.66], [7.91, 2.9, 25.72], [1.79, 4.08, 27.25], [1.98, 7.27, 7.48], [0.0, 0.03, 8.45], [1.98, 8.4, 8.84], [7.93, 8.81, 8.74], [1.98, 7.27, 10.27], [1.98, 10.22, 10.07], [0.0, 8.56, 11.63], [2.0, 11.3, 11.59], [7.93, 5.79, 11.61], [1.98, 10.06, 13.0], [1.98, 7.21, 13.03], [0.0, 11.39, 14.43], [1.98, 8.46, 14.43], [0.0, 8.64, 14.43], [1.98, 7.21, 15.84], [1.98, 10.06, 15.87], [0.0, 8.53, 17.28], [1.98, 11.31, 17.28], [0.0, 5.79, 17.28], [1.98, 10.06, 18.68], [1.98, 7.21, 18.71], [0.0, 11.39, 20.12], [1.98, 8.46, 20.12], [0.0, 8.64, 20.12], [1.98, 7.16, 21.57], [1.99, 10.0, 21.65], [7.91, 8.55, 22.94], [2.0, 11.36, 22.96], [0.01, 5.77, 23.05], [2.02, 10.02, 24.52], [2.01, 7.12, 24.46], [0.09, 0.04, 25.74], [1.95, 8.45, 25.71], [0.0, 8.58, 25.85], [2.34, 7.52, 27.35], [5.95, 1.57, 7.48], [3.97, 5.73, 8.45], [5.95, 2.7, 8.84], [3.97, 3.1, 8.74], [5.95, 1.57, 10.27], [5.95, 4.51, 10.07], [3.97, 2.86, 11.63], [5.96, 5.6, 11.59], [3.96, 0.09, 11.61], [5.95, 4.35, 13.0], [5.95, 1.5, 13.03], [3.97, 5.68, 14.43], [5.95, 2.76, 14.43], [3.97, 2.94, 14.43], [5.95, 1.5, 15.84], [5.95, 4.35, 15.87], [3.97, 2.83, 17.28], [5.95, 5.61, 17.28], [3.97, 0.09, 17.28], [5.95, 4.35, 18.68], [5.95, 1.5, 18.71], [3.97, 5.68, 20.12], [5.95, 2.76, 20.12], [3.97, 2.94, 20.12], [5.95, 1.43, 21.54], [5.95, 4.31, 21.66], [3.97, 2.85, 22.93], [5.92, 5.63, 23.01], [3.97, 0.03, 23.02], [5.93, 4.36, 24.53], [5.92, 1.49, 24.32], [3.96, 5.66, 26.04], [6.0, 2.68, 25.7], [3.97, 2.9, 25.82], [6.12, 1.37, 27.08], [5.95, 7.27, 7.48], [3.97, 0.03, 8.45], [5.95, 8.4, 8.84], [3.97, 8.81, 8.74], [5.95, 7.27, 10.27], [5.95, 10.22, 10.07], [3.97, 8.56, 11.63], [5.96, 11.3, 11.59], [3.96, 5.79, 11.61], [5.95, 10.06, 13.0], [5.95, 7.21, 13.03], [3.97, 11.39, 14.43], [5.95, 8.46, 14.43], [3.97, 8.64, 14.43], [5.95, 7.21, 15.84], [5.95, 10.06, 15.87], [3.97, 8.53, 17.28], [5.95, 11.31, 17.28], [3.97, 5.79, 17.28], [5.95, 10.06, 18.68], [5.95, 7.21, 18.71], [3.97, 11.39, 20.12], [5.95, 8.46, 20.12], [3.97, 8.64, 20.12], [5.95, 7.17, 21.59], [5.95, 10.0, 21.6], [3.99, 8.55, 22.97], [5.96, 11.37, 22.87], [3.95, 5.76, 23.01], [5.96, 10.06, 24.5], [5.89, 7.18, 24.6], [3.92, 0.07, 25.85], [5.97, 8.68, 25.75], [3.97, 8.69, 25.98], [5.67, 9.72, 27.49], [2.06, 0.77, 48.24], [7.39, 11.19, 48.27], [7.43, 2.59, 48.52], [6.1, 0.73, 46.26], [3.47, 11.17, 46.2], [0.87, 10.17, 46.23], [2.14, 0.72, 44.04], [7.44, 11.16, 44.04], [7.47, 2.58, 44.04], [6.11, 0.72, 41.85], [3.47, 11.16, 41.86], [0.86, 10.18, 41.85], [2.14, 0.72, 39.67], [7.44, 11.16, 39.67], [7.47, 2.58, 39.67], [6.11, 0.72, 37.48], [3.47, 11.16, 37.48], [0.86, 10.18, 37.48], [2.14, 0.72, 35.29], [7.44, 11.16, 35.29], [7.47, 2.58, 35.29], [6.11, 0.74, 33.11], [3.47, 11.15, 33.14], [0.86, 10.17, 33.14], [2.03, 0.74, 31.07], [7.42, 11.15, 30.98], [7.43, 2.56, 30.87], [6.13, 11.39, 28.52], [3.4, 11.27, 29.08], [0.98, 10.17, 28.81], [4.7, 4.57, 48.24], [2.1, 3.59, 48.27], [2.14, 6.4, 48.52], [0.81, 4.54, 46.26], [6.11, 3.56, 46.2], [3.51, 2.57, 46.23], [4.79, 4.52, 44.04], [2.15, 3.56, 44.04], [2.18, 6.38, 44.04], [0.82, 4.52, 41.85], [6.12, 3.56, 41.86], [3.51, 2.58, 41.85], [4.79, 4.52, 39.67], [2.15, 3.56, 39.67], [2.18, 6.38, 39.67], [0.82, 4.52, 37.48], [6.12, 3.56, 37.48], [3.51, 2.58, 37.48], [4.79, 4.52, 35.29], [2.15, 3.56, 35.29], [2.18, 6.38, 35.29], [0.81, 4.53, 33.12], [6.12, 3.58, 33.1], [3.52, 2.58, 33.13], [4.81, 4.61, 30.94], [2.17, 3.54, 30.98], [2.23, 6.37, 30.96], [0.84, 4.56, 28.9], [6.05, 3.73, 28.82], [3.73, 2.45, 29.09], [7.35, 8.38, 48.24], [4.74, 7.39, 48.27], [4.79, 10.2, 48.52], [3.45, 8.34, 46.26], [0.83, 7.36, 46.2], [6.16, 6.37, 46.23], [7.43, 8.32, 44.04], [4.8, 7.36, 44.04], [4.83, 10.18, 44.04], [3.46, 8.32, 41.85], [0.83, 7.36, 41.86], [6.15, 6.38, 41.85], [7.43, 8.32, 39.67], [4.8, 7.36, 39.67], [4.83, 10.18, 39.67], [3.46, 8.32, 37.48], [0.83, 7.36, 37.48], [6.15, 6.38, 37.48], [7.43, 8.32, 35.29], [4.8, 7.36, 35.29], [4.83, 10.18, 35.29], [3.48, 8.3, 33.08], [0.83, 7.35, 33.12], [6.14, 6.4, 33.09], [7.44, 8.32, 30.93], [4.81, 7.37, 30.81], [4.85, 10.12, 31.0], [3.91, 8.56, 28.2], [0.8, 7.36, 28.95], [6.2, 6.46, 28.6]], "relaxed_positions_A": [[1.98, 1.57, 7.48], [0.0, 5.73, 8.45], [1.98, 2.7, 8.84], [7.93, 3.1, 8.74], [1.98, 1.57, 10.27], [1.98, 4.51, 10.07], [0.0, 2.86, 11.63], [2.0, 5.6, 11.59], [7.93, 0.09, 11.61], [1.98, 4.35, 13.0], [1.98, 1.5, 13.03], [0.0, 5.68, 14.43], [1.98, 2.76, 14.43], [0.0, 2.94, 14.43], [1.98, 1.5, 15.84], [1.98, 4.35, 15.87], [0.0, 2.83, 17.28], [1.98, 5.61, 17.28], [0.0, 0.09, 17.28], [1.98, 4.35, 18.68], [1.98, 1.5, 18.71], [0.0, 5.68, 20.12], [1.98, 2.76, 20.12], [0.0, 2.94, 20.12], [1.99, 1.47, 21.58], [1.97, 4.33, 21.57], [0.01, 2.85, 22.93], [1.98, 5.69, 22.85], [7.93, 0.05, 23.01], [2.01, 4.33, 24.38], [1.99, 1.44, 24.54], [7.93, 5.72, 25.75], [2.01, 3.02, 25.67], [7.92, 2.89, 25.73], [1.77, 4.11, 27.26], [1.98, 7.27, 7.48], [0.0, 0.03, 8.45], [1.98, 8.4, 8.84], [7.93, 8.81, 8.74], [1.98, 7.27, 10.27], [1.98, 10.22, 10.07], [0.0, 8.56, 11.63], [2.0, 11.3, 11.59], [7.93, 5.79, 11.61], [1.98, 10.06, 13.0], [1.98, 7.21, 13.03], [0.0, 11.39, 14.43], [1.98, 8.46, 14.43], [0.0, 8.64, 14.43], [1.98, 7.21, 15.84], [1.98, 10.06, 15.87], [0.0, 8.53, 17.28], [1.98, 11.31, 17.28], [0.0, 5.79, 17.28], [1.98, 10.06, 18.68], [1.98, 7.21, 18.71], [0.0, 11.39, 20.12], [1.98, 8.46, 20.12], [0.0, 8.64, 20.12], [1.98, 7.17, 21.56], [1.98, 10.01, 21.63], [7.92, 8.56, 22.93], [2.0, 11.37, 22.96], [0.0, 5.78, 23.05], [2.01, 10.03, 24.52], [2.0, 7.13, 24.44], [0.08, 0.06, 25.72], [1.95, 8.46, 25.7], [-0.0, 8.58, 25.88], [2.38, 7.51, 27.32], [5.95, 1.57, 7.48], [3.97, 5.73, 8.45], [5.95, 2.7, 8.84], [3.97, 3.1, 8.74], [5.95, 1.57, 10.27], [5.95, 4.51, 10.07], [3.97, 2.86, 11.63], [5.96, 5.6, 11.59], [3.96, 0.09, 11.61], [5.95, 4.35, 13.0], [5.95, 1.5, 13.03], [3.97, 5.68, 14.43], [5.95, 2.76, 14.43], [3.97, 2.94, 14.43], [5.95, 1.5, 15.84], [5.95, 4.35, 15.87], [3.97, 2.83, 17.28], [5.95, 5.61, 17.28], [3.97, 0.09, 17.28], [5.95, 4.35, 18.68], [5.95, 1.5, 18.71], [3.97, 5.68, 20.12], [5.95, 2.76, 20.12], [3.97, 2.94, 20.12], [5.95, 1.44, 21.53], [5.95, 4.32, 21.65], [3.97, 2.85, 22.93], [5.93, 5.64, 22.98], [3.98, 0.04, 23.01], [5.93, 4.37, 24.52], [5.92, 1.5, 24.32], [3.94, 5.67, 25.98], [5.98, 2.72, 25.69], [3.98, 2.9, 25.84], [6.11, 1.4, 27.09], [5.95, 7.27, 7.48], [3.97, 0.03, 8.45], [5.95, 8.4, 8.84], [3.97, 8.81, 8.74], [5.95, 7.27, 10.27], [5.95, 10.22, 10.07], [3.97, 8.56, 11.63], [5.96, 11.3, 11.59], [3.96, 5.79, 11.61], [5.95, 10.06, 13.0], [5.95, 7.21, 13.03], [3.97, 11.39, 14.43], [5.95, 8.46, 14.43], [3.97, 8.64, 14.43], [5.95, 7.21, 15.84], [5.95, 10.06, 15.87], [3.97, 8.53, 17.28], [5.95, 11.31, 17.28], [3.97, 5.79, 17.28], [5.95, 10.06, 18.68], [5.95, 7.21, 18.71], [3.97, 11.39, 20.12], [5.95, 8.46, 20.12], [3.97, 8.64, 20.12], [5.95, 7.17, 21.58], [5.95, 10.01, 21.59], [3.98, 8.56, 22.96], [5.96, 11.37, 22.86], [3.95, 5.77, 23.01], [5.98, 10.07, 24.48], [5.88, 7.21, 24.57], [3.96, 0.07, 25.78], [5.98, 8.69, 25.73], [3.97, 8.72, 25.96], [5.66, 9.74, 27.48], [2.04, 0.76, 48.23], [7.37, 11.18, 48.27], [7.41, 2.58, 48.51], [6.08, 0.72, 46.25], [3.45, 11.15, 46.19], [0.85, 10.16, 46.22], [2.13, 0.71, 44.03], [7.42, 11.15, 44.04], [7.46, 2.56, 44.03], [6.09, 0.71, 41.85], [3.46, 11.15, 41.85], [0.85, 10.16, 41.85], [2.13, 0.71, 39.66], [7.42, 11.15, 39.66], [7.46, 2.56, 39.66], [6.09, 0.71, 37.47], [3.46, 11.15, 37.48], [0.85, 10.16, 37.47], [2.13, 0.71, 35.29], [7.42, 11.15, 35.29], [7.46, 2.56, 35.29], [6.09, 0.72, 33.11], [3.46, 11.13, 33.14], [0.85, 10.15, 33.14], [2.03, 0.75, 31.02], [7.39, 11.15, 31.01], [7.42, 2.54, 30.9], [6.14, 11.41, 28.5], [3.37, 11.26, 28.99], [0.95, 10.13, 28.83], [4.69, 4.56, 48.23], [2.08, 3.57, 48.27], [2.13, 6.38, 48.51], [0.79, 4.52, 46.25], [6.1, 3.55, 46.19], [3.5, 2.56, 46.22], [4.77, 4.51, 44.03], [2.14, 3.55, 44.04], [2.17, 6.36, 44.03], [0.8, 4.51, 41.85], [6.1, 3.55, 41.85], [3.49, 2.56, 41.85], [4.77, 4.51, 39.66], [2.14, 3.55, 39.66], [2.17, 6.36, 39.66], [0.8, 4.51, 37.47], [6.1, 3.55, 37.48], [3.49, 2.56, 37.47], [4.77, 4.51, 35.29], [2.14, 3.55, 35.29], [2.17, 6.36, 35.29], [0.79, 4.52, 33.11], [6.11, 3.57, 33.11], [3.51, 2.55, 33.15], [4.79, 4.58, 30.88], [2.17, 3.53, 30.98], [2.24, 6.37, 30.97], [0.83, 4.58, 28.91], [6.08, 3.68, 28.82], [3.7, 2.46, 29.02], [7.33, 8.36, 48.23], [4.73, 7.38, 48.27], [4.77, 10.18, 48.51], [3.44, 8.32, 46.25], [0.81, 7.35, 46.19], [6.14, 6.36, 46.22], [7.41, 8.31, 44.03], [4.78, 7.35, 44.04], [4.81, 10.16, 44.03], [3.45, 8.31, 41.85], [0.82, 7.35, 41.85], [6.13, 6.36, 41.85], [7.41, 8.31, 39.66], [4.78, 7.35, 39.66], [4.81, 10.16, 39.66], [3.45, 8.31, 37.47], [0.82, 7.35, 37.48], [6.13, 6.36, 37.47], [7.41, 8.31, 35.29], [4.78, 7.35, 35.29], [4.81, 10.16, 35.29], [3.46, 8.28, 33.07], [0.82, 7.34, 33.13], [6.13, 6.38, 33.09], [7.43, 8.31, 30.91], [4.82, 7.37, 30.83], [4.8, 10.13, 30.97], [3.95, 8.55, 28.18], [0.79, 7.34, 28.97], [6.19, 6.43, 28.58]], "largest_force_eV_per_A": 0.009}, "notes_on_the_results": {"warnings": ["The slab of KNbO₃ carries a field, by which its levels are put 0.18 eV lower at the interface than in its middle. The values are less sure for that.", "KNbO₃'s bare levels, and so the dipole, are those of its partly filled plane, and may be far from a real surface's. So may the line-up, where the crystals hardly bond.", "In the slab of ScPdSb, the elements' potentials have shifted from the bulk's by amounts that differ by 0.31 eV, and their mean places its edges.", "In r²SCAN's narrower gaps the two crystals' bands overlap, so charge that passes between them may make the offsets too small.", "The joined cell has rearranged, moving an atom of O in KNbO₃ by 2.6 Å, and another search could end elsewhere."]}, "run_times": ["structure search with the learned potential PET-MAD and D3 (230 atoms): 661 s on 16 vCPUs (AMD EPYC).", "r²SCAN+rVV10 potentials and edges of a bulk crystal in our DFT code, 2 runs (3 to 5 atoms): 8 to 10 s each on 16 vCPUs (Intel Xeon).", "HSE06 band edges of a bulk crystal in our DFT code, 2 runs (3 to 5 atoms): 6 to 9 s each on 16 vCPUs (AMD EPYC).", "r²SCAN+rVV10 relaxation of a slab in our DFT code, 3 runs (90 to 230 atoms): 213 to 2,688 s each on 16 vCPUs (Intel Xeon).", "r²SCAN+rVV10 single point of a slab in our DFT code, 3 runs (90 to 230 atoms): 109 to 439 s each on 16 vCPUs (Intel Xeon)."]}